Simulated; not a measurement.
{"series": "Diffusion of B as an interstitial along grain boundaries of NiAl (CsCl type)", "what_changes": "the boundary", "about": "These values are gathered from the members' own records, and the series may have further members that aren't given here. A pair of members is compared in the methods that have both. The methods disagree on it if two put it in opposite orders, each by more than any stated margin, and it's otherwise too close to tell if one is within that margin. Signs are counted likewise. A percentage is null where the mean size is within the margin. Agreement between methods doesn't show that they're right.", "quantities": [{"quantity": "migration barrier in the easiest direction, in eV", "methods_and_checks": ["r²SCAN forms and saddles in the DFT code, from a learned potential's search, with the other methods as single points on those structures, scaled to their own lattices. They're at 0 K, with one defect in a small periodic cell. Each migration barrier counts from the lowest state in its own cell, so a boundary that binds the mover can have a higher one than the crystal and still carry more. A migration barrier leaves out the cost of forming the defect. Antisites weren't sought beside a guest, while one of the host's own defects stands for any small group that was found with that atom less or more. Too few measurements could be compared to pass or fail our migration barriers in conducting compounds. The mean error of r²SCAN was 1.56 eV for 3 loosely measured activation energies of guests in films of TiN (205% of their size, with all of ours too high). Such measurements disagree widely, and a film may have open gaps between its grains."], "members": [{"member": "Σ3 (112)[1-10] symmetric tilt boundary", "r²SCAN": 1.5, "PBEsol": 1.47, "RPBE": 1.3}, {"member": "Σ3 (111)[1-10] symmetric tilt boundary", "note": "For B as an interstitial, at the boundary: at its highest point in either direction the two sides have sheared by 0.4 Å, which one defect couldn't do to a wide boundary, so that barrier may depend on the cell's width. In RPBE, no value that counts from the lowest state at the boundary is given. Another form or spin state lies over 0.05 eV below r²SCAN's lowest there, in that method.", "r²SCAN": 0.46, "PBEsol": 0.43}, {"member": "Σ7 (321)[-111] symmetric tilt boundary", "r²SCAN": 1.03, "PBEsol": 1.05, "RPBE": 0.96}, {"member": "Σ5 (210)[001] symmetric tilt boundary", "r²SCAN": 1.59, "PBEsol": 1.53, "RPBE": 1.37}, {"member": "Σ9 (221)[1-10] symmetric tilt boundary", "note": "For B as an interstitial, at the boundary: its lowest form also has Al of the clean cell over 0.7 Å from any site, as when the guest pushes an atom aside or takes its place. Its routes don't pass that form, so its barriers assume equilibrium between the forms, and leaving it may take more.", "r²SCAN": 0.79, "PBEsol": 0.74, "RPBE": 0.64}, {"member": "Σ5 (310)[001] symmetric tilt boundary", "r²SCAN": 0.95, "PBEsol": 0.95, "RPBE": 0.83}], "agreement": {"margin": 0.05, "all methods": {"on_each_member's_sign": {"agree": 6, "disagree": 0}, "on_each_pair's_order": {"agree": 15, "disagree": 0}}, "PBEsol against r²SCAN": {"on_each_member's_sign": {"agree": 6, "disagree": 0}, "on_each_pair's_order": {"agree": 15, "disagree": 0}, "mean_difference": -0.025, "mean_absolute_difference_as_percent_of_the_mean_size": 3.0, "mean_absolute_difference_in_changes_between_members_as_percent_of_their_mean_size": 7.0}, "RPBE against r²SCAN": {"on_each_member's_sign": {"agree": 5, "disagree": 0}, "on_each_pair's_order": {"agree": 10, "disagree": 0}, "mean_difference": -0.152, "mean_absolute_difference_as_percent_of_the_mean_size": 13.0, "mean_absolute_difference_in_changes_between_members_as_percent_of_their_mean_size": 17.7}}}, {"quantity": "segregation energy of the lowest state, in eV (negative where it's bound)", "methods_and_checks": ["r²SCAN forms and saddles in the DFT code, from a learned potential's search, with the other methods as single points on those structures, scaled to their own lattices. They're at 0 K, with one defect in a small periodic cell. Each migration barrier counts from the lowest state in its own cell, so a boundary that binds the mover can have a higher one than the crystal and still carry more. A migration barrier leaves out the cost of forming the defect. Antisites weren't sought beside a guest, while one of the host's own defects stands for any small group that was found with that atom less or more. Too few measurements could be compared to pass or fail our migration barriers in conducting compounds. The mean error of r²SCAN was 1.56 eV for 3 loosely measured activation energies of guests in films of TiN (205% of their size, with all of ours too high). Such measurements disagree widely, and a film may have open gaps between its grains."], "members": [{"member": "Σ3 (112)[1-10] symmetric tilt boundary", "r²SCAN": -1.83, "PBEsol": -1.82, "RPBE": -1.6}, {"member": "Σ3 (111)[1-10] symmetric tilt boundary", "note": "For B as an interstitial, at the boundary: at its highest point in either direction the two sides have sheared by 0.4 Å, which one defect couldn't do to a wide boundary, so that barrier may depend on the cell's width. In RPBE, no value that counts from the lowest state at the boundary is given. Another form or spin state lies over 0.05 eV below r²SCAN's lowest there, in that method.", "r²SCAN": -1.49, "PBEsol": -1.42}, {"member": "Σ7 (321)[-111] symmetric tilt boundary", "r²SCAN": -2.8, "PBEsol": -2.72, "RPBE": -2.4}, {"member": "Σ5 (210)[001] symmetric tilt boundary", "r²SCAN": -3.27, "PBEsol": -3.13, "RPBE": -2.82}, {"member": "Σ9 (221)[1-10] symmetric tilt boundary", "note": "For B as an interstitial, at the boundary: its lowest form also has Al of the clean cell over 0.7 Å from any site, as when the guest pushes an atom aside or takes its place. Its routes don't pass that form, so its barriers assume equilibrium between the forms, and leaving it may take more.", "r²SCAN": -1.97, "PBEsol": -1.93, "RPBE": -1.66}, {"member": "Σ5 (310)[001] symmetric tilt boundary", "r²SCAN": -3.61, "PBEsol": -3.53, "RPBE": -3.1}], "agreement": {"margin": 0.05, "all methods": {"on_each_member's_sign": {"agree": 6, "disagree": 0}, "on_each_pair's_order": {"agree": 15, "disagree": 0}}, "PBEsol against r²SCAN": {"on_each_member's_sign": {"agree": 6, "disagree": 0}, "on_each_pair's_order": {"agree": 15, "disagree": 0}, "mean_difference": 0.07, "mean_absolute_difference_as_percent_of_the_mean_size": 2.8, "mean_absolute_difference_in_changes_between_members_as_percent_of_their_mean_size": 5.0}, "RPBE against r²SCAN": {"on_each_member's_sign": {"agree": 5, "disagree": 0}, "on_each_pair's_order": {"agree": 10, "disagree": 0}, "mean_difference": 0.38, "mean_absolute_difference_as_percent_of_the_mean_size": 14.1, "mean_absolute_difference_in_changes_between_members_as_percent_of_their_mean_size": 14.4}}}, {"quantity": "migration barrier in the easiest direction less the perfect crystal's, in eV", "methods_and_checks": ["r²SCAN forms and saddles in the DFT code, from a learned potential's search, with the other methods as single points on those structures, scaled to their own lattices. They're at 0 K, with one defect in a small periodic cell. Each migration barrier counts from the lowest state in its own cell, so a boundary that binds the mover can have a higher one than the crystal and still carry more. A migration barrier leaves out the cost of forming the defect. Antisites weren't sought beside a guest, while one of the host's own defects stands for any small group that was found with that atom less or more. Too few measurements could be compared to pass or fail our migration barriers in conducting compounds. The mean error of r²SCAN was 1.56 eV for 3 loosely measured activation energies of guests in films of TiN (205% of their size, with all of ours too high). Such measurements disagree widely, and a film may have open gaps between its grains."], "members": [{"member": "Σ3 (112)[1-10] symmetric tilt boundary", "r²SCAN": 1.25, "PBEsol": 1.32, "RPBE": 1.13}, {"member": "Σ3 (111)[1-10] symmetric tilt boundary", "note": "For B as an interstitial, at the boundary: at its highest point in either direction the two sides have sheared by 0.4 Å, which one defect couldn't do to a wide boundary, so that barrier may depend on the cell's width. In RPBE, no value that counts from the lowest state at the boundary is given. Another form or spin state lies over 0.05 eV below r²SCAN's lowest there, in that method.", "r²SCAN": 0.21, "PBEsol": 0.28}, {"member": "Σ7 (321)[-111] symmetric tilt boundary", "r²SCAN": 0.78, "PBEsol": 0.9, "RPBE": 0.78}, {"member": "Σ5 (210)[001] symmetric tilt boundary", "r²SCAN": 1.33, "PBEsol": 1.37, "RPBE": 1.19}, {"member": "Σ9 (221)[1-10] symmetric tilt boundary", "note": "For B as an interstitial, at the boundary: its lowest form also has Al of the clean cell over 0.7 Å from any site, as when the guest pushes an atom aside or takes its place. Its routes don't pass that form, so its barriers assume equilibrium between the forms, and leaving it may take more.", "r²SCAN": 0.54, "PBEsol": 0.59, "RPBE": 0.47}, {"member": "Σ5 (310)[001] symmetric tilt boundary", "r²SCAN": 0.7, "PBEsol": 0.79, "RPBE": 0.65}], "agreement": {"margin": 0.05, "all methods": {"on_each_member's_sign": {"agree": 6, "disagree": 0}, "on_each_pair's_order": {"agree": 14, "disagree": 0, "too_close_to_tell": 1}}, "PBEsol against r²SCAN": {"on_each_member's_sign": {"agree": 6, "disagree": 0}, "on_each_pair's_order": {"agree": 14, "disagree": 0, "too_close_to_tell": 1}, "mean_difference": 0.0733, "mean_absolute_difference_as_percent_of_the_mean_size": 9.1, "mean_absolute_difference_in_changes_between_members_as_percent_of_their_mean_size": 6.7}, "RPBE against r²SCAN": {"on_each_member's_sign": {"agree": 5, "disagree": 0}, "on_each_pair's_order": {"agree": 10, "disagree": 0}, "mean_difference": -0.076, "mean_absolute_difference_as_percent_of_the_mean_size": 8.3, "mean_absolute_difference_in_changes_between_members_as_percent_of_their_mean_size": 16.4}}}, {"quantity": "activation energy of that mover's dilute flux in the easiest direction less the perfect crystal's, in eV (with the segregation energy counted)", "methods_and_checks": ["r²SCAN forms and saddles in the DFT code, from a learned potential's search, with the other methods as single points on those structures, scaled to their own lattices. They're at 0 K, with one defect in a small periodic cell. Each migration barrier counts from the lowest state in its own cell, so a boundary that binds the mover can have a higher one than the crystal and still carry more. A migration barrier leaves out the cost of forming the defect. Antisites weren't sought beside a guest, while one of the host's own defects stands for any small group that was found with that atom less or more. Too few measurements could be compared to pass or fail our migration barriers in conducting compounds. The mean error of r²SCAN was 1.56 eV for 3 loosely measured activation energies of guests in films of TiN (205% of their size, with all of ours too high). Such measurements disagree widely, and a film may have open gaps between its grains."], "members": [{"member": "Σ3 (112)[1-10] symmetric tilt boundary", "r²SCAN": -0.58, "PBEsol": -0.5, "RPBE": -0.48}, {"member": "Σ3 (111)[1-10] symmetric tilt boundary", "note": "For B as an interstitial, at the boundary: at its highest point in either direction the two sides have sheared by 0.4 Å, which one defect couldn't do to a wide boundary, so that barrier may depend on the cell's width. In RPBE, no value that counts from the lowest state at the boundary is given. Another form or spin state lies over 0.05 eV below r²SCAN's lowest there, in that method.", "r²SCAN": -1.28, "PBEsol": -1.15}, {"member": "Σ7 (321)[-111] symmetric tilt boundary", "r²SCAN": -2.03, "PBEsol": -1.82, "RPBE": -1.62}, {"member": "Σ5 (210)[001] symmetric tilt boundary", "r²SCAN": -1.94, "PBEsol": -1.76, "RPBE": -1.62}, {"member": "Σ9 (221)[1-10] symmetric tilt boundary", "note": "For B as an interstitial, at the boundary: its lowest form also has Al of the clean cell over 0.7 Å from any site, as when the guest pushes an atom aside or takes its place. Its routes don't pass that form, so its barriers assume equilibrium between the forms, and leaving it may take more.", "r²SCAN": -1.43, "PBEsol": -1.34, "RPBE": -1.19}, {"member": "Σ5 (310)[001] symmetric tilt boundary", "r²SCAN": -2.91, "PBEsol": -2.74, "RPBE": -2.45}], "agreement": {"margin": 0.05, "all methods": {"on_each_member's_sign": {"agree": 6, "disagree": 0}, "on_each_pair's_order": {"agree": 14, "disagree": 0, "too_close_to_tell": 1}}, "PBEsol against r²SCAN": {"on_each_member's_sign": {"agree": 6, "disagree": 0}, "on_each_pair's_order": {"agree": 15, "disagree": 0}, "mean_difference": 0.143, "mean_absolute_difference_as_percent_of_the_mean_size": 8.5, "mean_absolute_difference_in_changes_between_members_as_percent_of_their_mean_size": 6.7}, "RPBE against r²SCAN": {"on_each_member's_sign": {"agree": 5, "disagree": 0}, "on_each_pair's_order": {"agree": 9, "disagree": 0, "too_close_to_tell": 1}, "mean_difference": 0.306, "mean_absolute_difference_as_percent_of_the_mean_size": 17.2, "mean_absolute_difference_in_changes_between_members_as_percent_of_their_mean_size": 16.9}}}]}